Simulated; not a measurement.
{"formula": "P2Se7", "space_group": "P-1", "property": "Bader charges", "method": {"name": "r²SCAN+rVV10, with Bader's analysis of the density", "program": "our DFT code", "known_error": "In our tests on over 100 crystals, our DFT code's and VASP's mean charges of an element differed by 0.01 e in the median, and by about 0.3 e at most, in perchlorates, where our DFT code's match a calculation with all the electrons."}, "notes": ["Sites are numbered by element in the order of the structure's list, and are given only where an element's atoms differ by 0.05 e or more.", "A Bader charge is not an oxidation state: in a salt it's usually smaller, and in an alloy it also counts how the atoms share the space.", "Our own script averages the atoms' charges, and gives any maximum of the density on a bond between two like atoms of a non-metal or metalloid to those atoms.", "The remaining notes are on the crystal's structure and ground state.", "The gap in r²SCAN+rVV10 is typically 20 to 30% too narrow, by our tests."], "values": {"mean_charges_e": {"P": 0.48, "Se": -0.14}, "charges_of_unlike_sites_e": {"Se1": -0.03, "Se2": -0.14, "Se3": -0.07, "Se4": -0.32, "Se5": -0.15, "Se6": -0.31, "Se7": 0.05}, "mean_basin_volumes_Å3": {"P": 15.2, "Se": 30.6}}, "structure": {"cell": {"a": 6.372, "b": 6.687, "c": 11.609, "alpha": 83.8, "beta": 92.15, "gamma": 85.25}, "sites": [["P", "2i", 0.0542, 0.177, 0.0683], ["P", "2i", 0.3693, 0.2041, 0.5078], ["Se", "2i", 0.1386, 0.7534, 0.7796], ["Se", "2i", 0.1605, 0.8369, 0.0933], ["Se", "2i", 0.2439, 0.2694, 0.6802], ["Se", "2i", 0.2646, 0.4512, 0.386], ["Se", "2i", 0.2746, 0.8939, 0.4672], ["Se", "2i", 0.2934, 0.3773, 0.0524], ["Se", "2i", 0.3942, 0.9811, 0.7973]], "relaxed_in": "r²SCAN+rVV10", "starting_structure": "a guess, made by putting other elements into another crystal's structure, and relaxing or resizing it with learned potentials"}, "ground_state": {"method": "r²SCAN+rVV10", "program": "our DFT code", "energy_above_hull_meV_per_atom": 0, "magnetic_order": "none"}, "run_times": {"this_property": ["Our DFT code, r²SCAN+rVV10 single point with Bader charges (18 atoms, 90 k-points): 28 s on 16 vCPUs (AMD EPYC)."]}}